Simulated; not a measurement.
{"formula": "La2As4O9", "space_group": "P-1", "property": "infrared spectrum", "method": {"name": "r²SCAN, from the harmonic vibrations at Γ and the Born charges", "program": "dft", "known_error": "In our tests of r²SCAN on 200 measured infrared and Raman lines of 41 crystals, half of the frequencies were within 1.6% and nine in ten within 7%, soft ones worst, but no intensity was compared with a measurement."}, "notes": ["By symmetry, the optical modes are 45Ag, seen in Raman spectra alone; and 42Au, seen in infrared spectra alone.", "Only a few kinds of bond are examined in naming a mode's motion, so it may also stretch others.", "The lines are at their harmonic, transverse frequencies. Stability away from Γ wasn't calculated. Intensities are areas, averaged over directions and for a mole of the formula as it's written. A relative one has the largest as 100, and is null where symmetry forbids the line. Only the main shares of the kinetic energy are given.", "The remaining notes are on the crystal's structure and ground state.", "The gap in r²SCAN is typically 20 to 30% too narrow, by our tests."], "caution": "Some of these results are doubtful; see the notes after them.", "structure": {"cell": {"a": 7.022, "b": 7.819, "c": 9.796, "alpha": 96.16, "beta": 104.29, "gamma": 104.54}, "sites": [["La", "2i", 0.2165, 0.0326, 0.4014], ["La", "2i", 0.2465, 0.557, 0.3801], ["As", "2i", 0.1723, 0.2794, 0.0606], ["As", "2i", 0.2548, 0.4228, 0.7125], ["As", "2i", 0.3083, 0.8464, 0.7041], ["As", "2i", 0.3177, 0.7373, 0.0811], ["O", "2i", 0.0104, 0.279, 0.6725], ["O", "2i", 0.1028, 0.8073, -0.0117], ["O", "2i", 0.1273, 0.9484, 0.6279], ["O", "2i", 0.1456, 0.6038, 0.6434], ["O", "2i", 0.1816, 0.5162, 0.1109], ["O", "2i", 0.2227, 0.253, 0.2385], ["O", "2i", 0.3424, 0.369, 0.5624], ["O", "2i", 0.3569, 0.8329, 0.2565], ["O", "2i", 0.4087, 0.8344, 0.5539]], "relaxed_in": "r²SCAN", "starting_structure": "a guess, made by putting other elements into another crystal's structure, and relaxing or resizing it with learned potentials"}, "values": {"infrared_active_lines": 42, "strongest_line_cm-1": 605, "its_intensity_km_per_mol": 1482, "total_intensity_km_per_mol": 10912, "highest_polar_longitudinal_frequency_cm-1": 832, "lines": [{"frequency_cm-1": 19, "symmetry": "Au", "relative_intensity": 1, "raman_active": false, "kinetic_energy": "As 48%, O 40%"}, {"frequency_cm-1": 40, "symmetry": "Ag", "relative_intensity": null, "raman_active": true, "kinetic_energy": "As 55%, O 45%"}, {"frequency_cm-1": 65, "symmetry": "Ag", "relative_intensity": null, "raman_active": true, "kinetic_energy": "La 51%, As 30%, O 19%"}, {"frequency_cm-1": 69, "symmetry": "Au", "relative_intensity": 2, "raman_active": false, "kinetic_energy": "As 38%, O 37%, La 25%"}, {"frequency_cm-1": 73, "symmetry": "Ag", "relative_intensity": null, "raman_active": true, "kinetic_energy": "As 37%, O 34%, La 30%"}, {"frequency_cm-1": 78, "symmetry": "Au", "relative_intensity": 0, "raman_active": false, "kinetic_energy": "La 59%, As 25%, O 16%"}, {"frequency_cm-1": 86, "symmetry": "Ag", "relative_intensity": null, "raman_active": true, "kinetic_energy": "La 59%, As 29%"}, {"frequency_cm-1": 87, "symmetry": "Ag", "relative_intensity": null, "raman_active": true, "kinetic_energy": "La 50%, As 35%"}, {"frequency_cm-1": 90, "symmetry": "Au", "relative_intensity": 0, "raman_active": false, "kinetic_energy": "La 55%, As 26%, O 20%"}, {"frequency_cm-1": 93, "symmetry": "Au", "relative_intensity": 1, "raman_active": false, "kinetic_energy": "As 53%, O 30%, La 17%"}, {"frequency_cm-1": 100, "symmetry": "Ag", "relative_intensity": null, "raman_active": true, "kinetic_energy": "La 43%, As 37%, O 20%"}, {"frequency_cm-1": 106, "symmetry": "Ag", "relative_intensity": null, "raman_active": true, "kinetic_energy": "La 40%, As 33%, O 27%"}, {"frequency_cm-1": 114, "symmetry": "Ag", "relative_intensity": null, "raman_active": true, "kinetic_energy": "As 66%, O 20%"}, {"frequency_cm-1": 117, "symmetry": "Ag", "relative_intensity": null, "raman_active": true, "kinetic_energy": "As 52%, La 33%"}, {"frequency_cm-1": 120, "symmetry": "Au", "relative_intensity": 2, "raman_active": false, "kinetic_energy": "As 47%, La 31%, O 22%"}, {"frequency_cm-1": 124, "symmetry": "Au", "relative_intensity": 3, "raman_active": false, "kinetic_energy": "As 46%, O 39%"}, {"frequency_cm-1": 127, "symmetry": "Ag", "relative_intensity": null, "raman_active": true, "kinetic_energy": "As 41%, O 38%, La 21%"}, {"frequency_cm-1": 135, "symmetry": "Ag", "relative_intensity": null, "raman_active": true, "kinetic_energy": "As 51%, O 27%, La 21%"}, {"frequency_cm-1": 137, "symmetry": "Au", "relative_intensity": 2, "raman_active": false, "kinetic_energy": "As 46%, O 45%"}, {"frequency_cm-1": 139, "symmetry": "Ag", "relative_intensity": null, "raman_active": true, "kinetic_energy": "As 47%, O 36%, La 17%"}, {"frequency_cm-1": 140, "symmetry": "Au", "relative_intensity": 9, "raman_active": false, "kinetic_energy": "O 37%, La 34%, As 30%"}, {"frequency_cm-1": 146, "symmetry": "Ag", "relative_intensity": null, "raman_active": true, "kinetic_energy": "As 45%, O 28%, La 27%"}, {"frequency_cm-1": 151, "symmetry": "Au", "relative_intensity": 0, "raman_active": false, "kinetic_energy": "As 60%, O 24%, La 16%"}, {"frequency_cm-1": 151, "symmetry": "Ag", "relative_intensity": null, "raman_active": true, "kinetic_energy": "As 49%, O 39%"}, {"frequency_cm-1": 158, "symmetry": "Au", "relative_intensity": 8, "raman_active": false, "kinetic_energy": "La 35%, As 35%, O 31%"}, {"frequency_cm-1": 164, "symmetry": "Ag", "relative_intensity": null, "raman_active": true, "kinetic_energy": "O 38%, As 34%, La 28%"}, {"frequency_cm-1": 172, "symmetry": "Au", "relative_intensity": 7, "raman_active": false, "kinetic_energy": "As 46%, O 40%"}, {"frequency_cm-1": 175, "symmetry": "Ag", "relative_intensity": null, "raman_active": true, "kinetic_energy": "O 51%, As 26%, La 22%"}, {"frequency_cm-1": 177, "symmetry": "Au", "relative_intensity": 4, "raman_active": false, "kinetic_energy": "O 52%, As 36%"}, {"frequency_cm-1": 185, "symmetry": "Au", "relative_intensity": 6, "raman_active": false, "kinetic_energy": "O 40%, As 36%, La 23%"}, {"frequency_cm-1": 193, "symmetry": "Au", "relative_intensity": 7, "raman_active": false, "kinetic_energy": "La 43%, O 32%, As 25%"}, {"frequency_cm-1": 193, "symmetry": "Ag", "relative_intensity": null, "raman_active": true, "kinetic_energy": "O 48%, As 43%"}, {"frequency_cm-1": 200, "symmetry": "Ag", "relative_intensity": null, "raman_active": true, "kinetic_energy": "La 43%, As 37%, O 19%"}, {"frequency_cm-1": 202, "symmetry": "Au", "relative_intensity": 12, "raman_active": false, "kinetic_energy": "La 44%, As 30%, O 26%"}, {"frequency_cm-1": 205, "symmetry": "Ag", "relative_intensity": null, "raman_active": true, "kinetic_energy": "As 47%, La 31%, O 22%"}, {"frequency_cm-1": 208, "symmetry": "Ag", "relative_intensity": null, "raman_active": true, "kinetic_energy": "As 41%, O 32%, La 27%"}, {"frequency_cm-1": 219, "symmetry": "Au", "relative_intensity": 8, "raman_active": false, "kinetic_energy": "O 64%, As 22%", "motion": "stretches La–O"}, {"frequency_cm-1": 227, "symmetry": "Au", "relative_intensity": 2, "raman_active": false, "kinetic_energy": "O 84%", "motion": "bends As₄O₈ groups"}, {"frequency_cm-1": 234, "symmetry": "Ag", "relative_intensity": null, "raman_active": true, "kinetic_energy": "O 88%", "motion": "bends As₂O₅ groups"}, {"frequency_cm-1": 238, "symmetry": "Au", "relative_intensity": 10, "raman_active": false, "kinetic_energy": "O 65%, As 32%"}, {"frequency_cm-1": 245, "symmetry": "Ag", "relative_intensity": null, "raman_active": true, "kinetic_energy": "O 78%, As 21%"}, {"frequency_cm-1": 246, "symmetry": "Ag", "relative_intensity": null, "raman_active": true, "kinetic_energy": "O 85%", "motion": "stretches La–O"}, {"frequency_cm-1": 249, "symmetry": "Au", "relative_intensity": 5, "raman_active": false, "kinetic_energy": "O 69%, As 27%", "motion": "bends As₂O₅ groups"}, {"frequency_cm-1": 260, "symmetry": "Ag", "relative_intensity": null, "raman_active": true, "kinetic_energy": "O 83%", "motion": "stretches La–O"}, {"frequency_cm-1": 266, "symmetry": "Au", "relative_intensity": 22, "raman_active": false, "kinetic_energy": "O 76%, As 17%", "motion": "stretches La–O"}, {"frequency_cm-1": 282, "symmetry": "Au", "relative_intensity": 9, "raman_active": false, "kinetic_energy": "O 76%, As 23%", "motion": "bends As₄O₈ groups"}, {"frequency_cm-1": 284, "symmetry": "Ag", "relative_intensity": null, "raman_active": true, "kinetic_energy": "O 86%", "motion": "stretches La–O"}, {"frequency_cm-1": 307, "symmetry": "Ag", "relative_intensity": null, "raman_active": true, "kinetic_energy": "O 82%, As 17%", "motion": "bends As₄O₈ groups"}, {"frequency_cm-1": 309, "symmetry": "Au", "relative_intensity": 5, "raman_active": false, "kinetic_energy": "O 69%, As 31%", "motion": "bends As₄O₈ groups"}, {"frequency_cm-1": 316, "symmetry": "Ag", "relative_intensity": null, "raman_active": true, "kinetic_energy": "O 81%, As 18%", "motion": "bends As₂O₅ groups"}, {"frequency_cm-1": 321, "symmetry": "Au", "relative_intensity": 7, "raman_active": false, "kinetic_energy": "O 83%, As 17%", "motion": "stretches La–O"}, {"frequency_cm-1": 328, "symmetry": "Au", "relative_intensity": 72, "raman_active": false, "kinetic_energy": "O 76%, As 23%", "motion": "stretches La–O"}, {"frequency_cm-1": 350, "symmetry": "Au", "relative_intensity": 8, "raman_active": false, "kinetic_energy": "O 85%", "motion": "bends As₄O₈ groups"}, {"frequency_cm-1": 350, "symmetry": "Ag", "relative_intensity": null, "raman_active": true, "kinetic_energy": "O 87%", "motion": "bends As₂O₅ groups"}, {"frequency_cm-1": 355, "symmetry": "Au", "relative_intensity": 21, "raman_active": false, "kinetic_energy": "O 89%", "motion": "bends As₂O₅ groups"}, {"frequency_cm-1": 355, "symmetry": "Ag", "relative_intensity": null, "raman_active": true, "kinetic_energy": "O 85%", "motion": "bends As₄O₈ groups"}, {"frequency_cm-1": 377, "symmetry": "Au", "relative_intensity": 5, "raman_active": false, "kinetic_energy": "O 88%", "motion": "bends As₂O₅ groups"}, {"frequency_cm-1": 381, "symmetry": "Ag", "relative_intensity": null, "raman_active": true, "kinetic_energy": "O 86%", "motion": "bends As₂O₅ groups"}, {"frequency_cm-1": 388, "symmetry": "Ag", "relative_intensity": null, "raman_active": true, "kinetic_energy": "O 73%, As 26%", "motion": "bends As₄O₈ groups"}, {"frequency_cm-1": 422, "symmetry": "Au", "relative_intensity": 15, "raman_active": false, "kinetic_energy": "O 78%, As 22%", "motion": "stretches La–O"}, {"frequency_cm-1": 424, "symmetry": "Ag", "relative_intensity": null, "raman_active": true, "kinetic_energy": "O 85%", "motion": "bends As₂O₅ groups"}, {"frequency_cm-1": 433, "symmetry": "Au", "relative_intensity": 3, "raman_active": false, "kinetic_energy": "O 74%, As 26%", "motion": "stretches As–O"}, {"frequency_cm-1": 441, "symmetry": "Ag", "relative_intensity": null, "raman_active": true, "kinetic_energy": "O 78%, As 22%", "motion": "stretches La–O"}, {"frequency_cm-1": 447, "symmetry": "Ag", "relative_intensity": null, "raman_active": true, "kinetic_energy": "O 87%", "motion": "stretches La–O"}, {"frequency_cm-1": 454, "symmetry": "Au", "relative_intensity": 41, "raman_active": false, "kinetic_energy": "O 87%", "motion": "bends As₂O₅ groups"}, {"frequency_cm-1": 491, "symmetry": "Au", "relative_intensity": 37, "raman_active": false, "kinetic_energy": "O 79%, As 21%", "motion": "stretches As–O"}, {"frequency_cm-1": 495, "symmetry": "Ag", "relative_intensity": null, "raman_active": true, "kinetic_energy": "O 76%, As 23%", "motion": "stretches As–O"}, {"frequency_cm-1": 499, "symmetry": "Au", "relative_intensity": 22, "raman_active": false, "kinetic_energy": "O 80%, As 19%", "motion": "stretches As–O"}, {"frequency_cm-1": 512, "symmetry": "Ag", "relative_intensity": null, "raman_active": true, "kinetic_energy": "O 87%", "motion": "stretches As–O"}, {"frequency_cm-1": 560, "symmetry": "Au", "relative_intensity": 16, "raman_active": false, "kinetic_energy": "O 93%", "motion": "stretches As–O antisymmetrically"}, {"frequency_cm-1": 561, "symmetry": "Ag", "relative_intensity": null, "raman_active": true, "kinetic_energy": "O 87%", "motion": "stretches As–O"}, {"frequency_cm-1": 576, "symmetry": "Ag", "relative_intensity": null, "raman_active": true, "kinetic_energy": "O 93%", "motion": "stretches As–O antisymmetrically"}, {"frequency_cm-1": 605, "symmetry": "Au", "relative_intensity": 100, "raman_active": false, "kinetic_energy": "O 84%, As 16%", "motion": "stretches As–O"}, {"frequency_cm-1": 616, "symmetry": "Au", "relative_intensity": 87, "raman_active": false, "kinetic_energy": "O 87%", "motion": "stretches As–O"}, {"frequency_cm-1": 617, "symmetry": "Ag", "relative_intensity": null, "raman_active": true, "kinetic_energy": "O 83%, As 17%", "motion": "stretches As–O antisymmetrically"}, {"frequency_cm-1": 636, "symmetry": "Au", "relative_intensity": 13, "raman_active": false, "kinetic_energy": "O 85%", "motion": "stretches As–O antisymmetrically"}, {"frequency_cm-1": 647, "symmetry": "Ag", "relative_intensity": null, "raman_active": true, "kinetic_energy": "O 85%", "motion": "stretches As–O"}, {"frequency_cm-1": 656, "symmetry": "Ag", "relative_intensity": null, "raman_active": true, "kinetic_energy": "O 84%, As 15%", "motion": "stretches As–O"}, {"frequency_cm-1": 684, "symmetry": "Au", "relative_intensity": 74, "raman_active": false, "kinetic_energy": "O 86%", "motion": "stretches As–O"}, {"frequency_cm-1": 757, "symmetry": "Ag", "relative_intensity": null, "raman_active": true, "kinetic_energy": "O 86%", "motion": "stretches As–O"}, {"frequency_cm-1": 770, "symmetry": "Au", "relative_intensity": 14, "raman_active": false, "kinetic_energy": "O 89%", "motion": "stretches As–O"}, {"frequency_cm-1": 778, "symmetry": "Au", "relative_intensity": 38, "raman_active": false, "kinetic_energy": "O 89%", "motion": "stretches As–O"}, {"frequency_cm-1": 779, "symmetry": "Ag", "relative_intensity": null, "raman_active": true, "kinetic_energy": "O 89%", "motion": "stretches As–O"}, {"frequency_cm-1": 792, "symmetry": "Au", "relative_intensity": 17, "raman_active": false, "kinetic_energy": "O 89%", "motion": "stretches As–O"}, {"frequency_cm-1": 795, "symmetry": "Au", "relative_intensity": 20, "raman_active": false, "kinetic_energy": "O 89%", "motion": "stretches As–O"}, {"frequency_cm-1": 804, "symmetry": "Ag", "relative_intensity": null, "raman_active": true, "kinetic_energy": "O 91%", "motion": "stretches As–O"}, {"frequency_cm-1": 823, "symmetry": "Ag", "relative_intensity": null, "raman_active": true, "kinetic_energy": "O 88%", "motion": "stretches As–O"}]}, "ground_state": {"method": "r²SCAN", "program": "dft", "energy_above_hull_meV_per_atom": 4, "magnetic_order": "none"}, "notes_on_the_results": {"notes": ["The second strongest line, at 616 cm⁻¹, is 87% as strong as the strongest, so a small error could make them change places.", "The Born charges, as means over directions and each element's atoms, are 4.21 for La, 2.61 for As and −2.09 for O. A line's dipole needn't follow from the mean Born charges, since their principal values run from 3.51 to 5.18 for La, from 1.84 to 3.53 for As and from −4.02 to −0.79 for O.", "The polar mode at 19 cm⁻¹ is so soft that a small error in the forces would move it far.", "The lowest vibration at Γ, at 19 cm⁻¹, is too near zero to tell whether the crystal would distort.", "The remaining notes are on the crystal's structure and ground state.", "Learned potentials relaxed some other structures of this formula and put them higher, and DFT didn't calculate them, so one may still be lower."]}, "run_times": {"this_property": ["r²SCAN DFPT Γ-point phonons, permittivity and Born charges with their ground state (30 atoms, 24 k-points, further k-points of its own for the field's response): 1.9 min on 16 vCPUs (AMD EPYC)."]}}